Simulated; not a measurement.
{"material": "P6/mmm YSi₂(10-10) on Pca2₁ CoAsS(010)", "family": "metals on semiconductors and insulators", "design": {"substrate": "CoAsS", "film": "YSi2 P6/mmm", "fit": 1}, "method": "One abrupt interface between two stoichiometric slabs in vacuum, at 0 K, with the film strained to the substrate. Indices are on the axes of each space group's standard setting. Each crystal was relaxed beforehand in r²SCAN+rVV10 in VASP. The learned potential PET-MAD ranked its faces and endings, and with D3 chose the arrangement, and but for magnetic metals and some other magnets set the film's thinning and inner displacements and each slab's far face, which DFT holds as they are. r²SCAN+rVV10 in our DFT code (PAW, 480 eV, dipole correction) relaxed up to 6 Å on each side of the interface, and the same atoms of each slab alone, for up to three pairs of endings. The values are those of the pair with the highest work of separation less the cost of its two cuts, which is the potential's less what the bare slabs gain in DFT. Band edges are those of the unstrained bulk crystals in HSE06, plus any spin–orbit shift from r²SCAN in VASP, lined up by the atoms' potentials in each slab's middle, and followed to the interface along any field there.", "check_against_measurements": {"summary": "The barriers were compared with published measurements on 249 pairs, whatever face was measured and with a pair's two barriers related by its measured gap, and were 0.45 eV off for electrons and 0.53 for holes (root mean square), with the largest misses on wide gaps. Their differences between two substrates under one metal beat predicting none, though for electrons only narrowly without the gaps of over 5 eV, but those between two metals on one substrate didn't: they were 0.44 eV off against 0.38, though 70% of those measured at 0.2 eV or more had the right sign. The works were compared with those of 62 pairs, mostly from liquid drops on ceramics or glass and then raised by 28% (the median by which the solid metals' calculated surface energies exceed their liquids' measured surface tensions), and were 0.76 J/m² too high on average, most of all on nitrides, SiC and diamond, and their differences were worse than predicting none (1.04 against 0.54 J/m²). The dipole is unchecked. Where two metals' barriers were calculated to differ by 0.65 eV or more, the measured difference was typically a third of that, so a ranking of metals is the calculation's, and may not hold in real contacts. The 25 electron barriers that were calculated at 0.6 eV or less, with 1.5 eV or more for holes, were 0.5 eV too low on average. About a fifth of the library was added after this comparison: most of its magnets, ordered alloys and semimetals, every crystal of over 24 atoms, and those with Pr, Nd or a noble gas. Eleven electron barriers with those metals, seven of them Cr's, were then 0.77 eV off, or 0.43 without Cr on BN, which was 2.2 eV too low. Three more were stopped unfinished.", "properties": {"electron barrier": {"bar": "missed, with an error in a change of substrate of 0.63 eV, against a bar of 0.40 and 1.31 for predicting no change", "least_change_taken_as_resolved": "0.65 eV"}, "hole barrier": {"bar": "missed, with an error in a change of substrate of 0.80 eV, against a bar of 0.40 and 1.71 for predicting no change", "least_change_taken_as_resolved": "0.8 eV"}}, "failed": {"a barrier's change between two metals on one substrate": "an error of 0.44 eV, against a bar of 0.40 and 0.38 for predicting no change", "work of separation": "an error in a change of 1.04 J/m², against a bar of 0.45 and 0.54 for predicting no change"}}, "known_limit": "Against measurements of liquid metals on crystals with a gap, this method's works of separation did worse than predicting no change. They are those of ideal, clean faces, and can be many times the measured ones, above all on diamond, SiC and nitrides.", "warnings": ["Nothing tests how far the two crystals would react in time, or whether this interface could be grown. Other faces, endings or oxygen contents can give very different values."], "substrate": {"formula": "CoAsS", "space_group": "Pca2_1", "lattice_lengths_A": [5.544, 5.55, 5.539], "face": "(010)", "cells_in_the_ending": 1, "outer_planes_before_relaxing": "S₂, Co₂ at 0.6 Å, As₂ at 1.3 Å, As₂ at 2.8 Å", "on_the_relaxed_bare_face": "each element's outermost atom lies at a depth of 0.0 Å for S, 0.7 Å for Co and 1.2 Å for As", "hse06_gap_eV": 1.78, "r2scan_rvv10_gap_without_spin_orbit_coupling_eV": 1.12, "spin_orbit_coupling_included": true, "bare_ionisation_energy_eV": 6.12, "bare_electron_affinity_eV": 4.33}, "film": {"formula": "YSi2", "space_group": "P6/mmm", "lattice_lengths_A": [4.067, 4.067, 3.975], "face": "(10-10)", "cells_in_the_ending": 1, "outer_planes_before_relaxing": "Si, Y at 1.2 Å, Si at 2.3 Å", "on_the_relaxed_bare_face": "each element's outermost atom lies at a depth of 0.0 Å for Si and 1.1 Å for Y", "note": "The lattice lengths are the unstrained crystal's, and the bare levels the strained film's.", "bare_work_function_eV": 4.51}, "fit": "2 cells of YSi₂(10-10) on 1 of CoAsS(010), with [1-21-3] along [001], in 30.7 Å² and 72 atoms; the film is strained by −1.4% and −3.6% in the plane and +3.7% along its normal", "values": {"electron_barrier_eV": 0.88, "hole_barrier_eV": 0.9, "work_of_separation_J_per_m2": 1.68, "shortest_distance_across_A": 2.28, "interface_dipole_eV": -0.7}, "standard_errors": {}, "definitions": {"electron_barrier_eV": "The substrate's conduction edge less the Fermi level.", "hole_barrier_eV": "The Fermi level less the substrate's valence edge.", "work_of_separation_J_per_m2": "The energy to part the interface into two relaxed slabs, with the film still strained.", "shortest_distance_across_A": "The shortest distance between an atom of the substrate and one of the film.", "interface_dipole_eV": "How far joining raises the film's levels against the substrate's, from where a common vacuum level puts them."}, "search": ["the learned potential PET-MAD, with D3's dispersion, relaxed 32 placings, and has a work of separation of 1.71 J/m² for this one", "CoAsS ends, before relaxing and in one cell of its face, in S₂, Co₂ at 0.6 Å, As₂ at 1.3 Å, As₂ at 2.8 Å", "YSi₂ ends, before relaxing and in one cell of its face, in Si, Y at 1.2 Å, Si at 2.3 Å"], "other_endings": [], "bonding": "shortest distance across 2.28 Å (Si–Co, the film's atom first); contacts within 1.17 times their covalent radii and 0.7 Å of both atoms' shortest: Si–Co 6.5 per nm² at 2.28 Å, Y–S 6.5 per nm² at 2.79–2.80 Å", "structure": {"cell_A": [[5.539, 0.0, 0.0], [0.0, 5.544, 0.0], [0.0, 0.0, 50.4]], "symbols": "S S Co Co As As As As Co Co S S S S Co Co As As As As Co Co S S S S Co Co As As As As Co Co S S S S Co Co As As As As Co Co S S Si Y Si Si Y Si Si Y Si Si Y Si Si Y Si Si Y Si Si Y Si Si Y Si", "substrate_atoms": 48, "positions_from_the_learned_potential_A": [[3.51, 4.84, 7.54], [0.74, 3.47, 7.55], [5.51, 5.44, 8.22], [2.74, 2.87, 8.22], [2.1, 0.67, 8.73], [4.87, 2.1, 8.73], [4.87, 4.87, 10.3], [2.1, 3.44, 10.3], [2.76, 0.04, 11.0], [5.53, 2.73, 11.0], [0.68, 0.66, 11.59], [3.45, 2.11, 11.59], [3.44, 4.89, 13.04], [0.67, 3.43, 13.04], [0.0, 5.52, 13.65], [2.77, 2.8, 13.65], [2.12, 0.66, 14.37], [4.89, 2.11, 14.37], [4.89, 4.88, 15.81], [2.12, 3.44, 15.81], [2.77, 0.03, 16.53], [0.0, 2.74, 16.53], [0.67, 0.65, 17.14], [3.44, 2.12, 17.14], [3.44, 4.89, 18.59], [0.67, 3.43, 18.59], [0.0, 5.52, 19.2], [2.77, 2.8, 19.2], [2.12, 0.66, 19.92], [4.89, 2.11, 19.92], [4.89, 4.88, 21.36], [2.12, 3.44, 21.36], [2.77, 0.03, 22.08], [0.0, 2.74, 22.08], [0.67, 0.65, 22.69], [3.44, 2.12, 22.69], [3.44, 4.89, 24.14], [0.67, 3.43, 24.14], [5.54, 5.5, 24.75], [2.77, 2.82, 24.74], [2.12, 0.67, 25.45], [4.89, 2.1, 25.45], [4.9, 4.84, 26.96], [2.14, 3.47, 26.96], [2.79, 0.07, 27.61], [0.02, 2.7, 27.61], [0.77, 0.68, 28.24], [3.54, 2.09, 28.23], [2.05, 1.36, 42.86], [2.06, 4.13, 41.74], [4.83, 4.13, 40.57], [0.67, 2.74, 39.29], [0.67, 5.51, 38.07], [0.67, 2.74, 36.96], [2.05, 1.35, 35.69], [2.05, 4.13, 34.55], [4.81, 4.12, 33.33], [0.68, 2.77, 32.0], [0.69, 0.02, 30.97], [0.91, 2.9, 29.69], [4.82, 4.13, 42.86], [4.82, 1.36, 41.74], [2.06, 1.36, 40.57], [3.44, 5.51, 39.29], [3.44, 2.74, 38.07], [3.44, 5.51, 36.96], [4.82, 4.12, 35.69], [4.82, 1.35, 34.53], [2.04, 1.35, 33.33], [3.43, 5.51, 32.0], [3.48, 2.69, 30.98], [3.62, 5.31, 29.7]], "relaxed_positions_A": [[3.51, 4.84, 7.54], [0.74, 3.47, 7.55], [5.51, 5.44, 8.22], [2.74, 2.87, 8.22], [2.1, 0.67, 8.73], [4.87, 2.1, 8.73], [4.87, 4.87, 10.3], [2.1, 3.44, 10.3], [2.76, 0.04, 11.0], [5.53, 2.73, 11.0], [0.68, 0.66, 11.59], [3.45, 2.11, 11.59], [3.44, 4.89, 13.04], [0.67, 3.43, 13.04], [0.0, 5.52, 13.65], [2.77, 2.8, 13.65], [2.12, 0.66, 14.37], [4.89, 2.11, 14.37], [4.89, 4.88, 15.81], [2.12, 3.44, 15.81], [2.77, 0.03, 16.53], [0.0, 2.74, 16.53], [0.67, 0.65, 17.14], [3.44, 2.12, 17.14], [3.44, 4.89, 18.59], [0.67, 3.43, 18.59], [0.0, 5.52, 19.2], [2.77, 2.8, 19.2], [2.12, 0.66, 19.92], [4.89, 2.11, 19.92], [4.89, 4.88, 21.36], [2.12, 3.44, 21.36], [2.77, 0.03, 22.08], [0.0, 2.74, 22.08], [0.67, 0.65, 22.69], [3.44, 2.12, 22.69], [3.43, 4.89, 24.14], [0.66, 3.42, 24.14], [5.53, 5.51, 24.75], [2.77, 2.8, 24.75], [2.11, 0.67, 25.45], [4.88, 2.09, 25.44], [4.89, 4.84, 26.95], [2.12, 3.47, 26.95], [2.77, 0.07, 27.62], [-0.0, 2.69, 27.62], [0.73, 0.66, 28.22], [3.5, 2.11, 28.22], [2.12, 1.32, 42.86], [2.13, 4.09, 41.75], [4.9, 4.09, 40.57], [0.74, 2.69, 39.3], [0.74, 5.47, 38.08], [0.74, 2.69, 36.97], [2.12, 1.31, 35.69], [2.1, 4.11, 34.55], [4.86, 4.14, 33.33], [0.72, 2.77, 32.01], [0.74, 0.04, 30.95], [0.87, 2.95, 29.71], [4.89, 4.09, 42.86], [4.9, 1.32, 41.75], [2.13, 1.32, 40.57], [3.51, 5.47, 39.3], [3.51, 2.69, 38.08], [3.51, 5.47, 36.97], [4.89, 4.08, 35.69], [4.87, 1.34, 34.54], [2.09, 1.37, 33.33], [3.48, 5.52, 32.02], [3.51, 2.71, 30.96], [3.62, 5.36, 29.72]], "largest_force_eV_per_A": 0.021}, "run_times": ["structure search with the learned potential PET-MAD and D3 (72 atoms): 125 s on 16 vCPUs (AMD EPYC).", "r²SCAN+rVV10 potentials and edges of a bulk crystal in our DFT code (12 atoms): 11 s on 16 vCPUs (Intel Xeon).", "HSE06 band edges of a bulk crystal in our DFT code (12 atoms): 16 s on 16 vCPUs (AMD EPYC).", "r²SCAN+rVV10 relaxation of a slab in our DFT code, 3 runs (24 to 72 atoms): 22 to 182 s each on 16 vCPUs (AMD EPYC).", "r²SCAN+rVV10 single point of a slab in our DFT code, 3 runs (24 to 72 atoms): 12 to 135 s each on 16 vCPUs (AMD EPYC)."]}